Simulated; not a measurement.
{"reaction": "RhF6 + Si2H6 → Rh(SiH3)F5 + SiH3F", "what": "Silylation in the gas: F on Rh changes places with SiH3 on the Si of Si2H6.", "about": "One reaction of two uncharged molecules in the gas. The first is a precursor for atomic layer or chemical vapour deposition, a fragment of one or the product of its earlier exchanges, and the other a co-reactant, etchant, by-product or radical that it may meet. Such reactions run where doses overlap, and are only analogues of those on a surface. The reaction was listed by rule, so the same pair may react faster in another way, and its molecules may never have been made. Each is taken as a monomer, though some, such as BH3 and many of Al's, dimerise. Formulas show which atoms are joined, and no multiple bonds.", "method": {"program": "PySCF 2.15.1, in Gaussian basis sets with density fitting. Elements beyond Kr have scalar-relativistic core potentials, and lighter ones no relativity.", "search": "The learned potential OrbMol-v2 searched each molecule's shapes, conformers and spins. It sought the path from random guesses with the bonds half made, and by drawing the free molecules together, and followed each saddle down on both sides. Isomers of one complex are taken to interconvert freely.", "structures": "The lowest few forms of each molecule and the lowest path's saddles were relaxed in ωB97X-D3(BJ), in def2-TZVP with def2-SVP on C and H. So were that path's intermediates, and the reactants' complex and the deepest one where the potential binds them by over 34 kJ/mol, in one whole spin. That functional also gave the harmonic vibrations (by finite differences), the dipoles, the Mayer bond orders and the Hirshfeld charges, whose free atoms are spherical, spin-restricted Hartree–Fock ones."}, "no_result": "No minimum was found in which Rh(SiH3)F5 stays as it's written. In ωB97X-D3(BJ) the lowest of its 6 starts relaxed to a form in which a new F–Si bond has formed. So no path was sought.", "run_times": ["search over shapes, conformers and spins, with the learned potential OrbMol-v2, 4 runs (5 to 10 atoms): 13 to 69 s each on 4 vCPUs (AMD EPYC, Intel Xeon).", "ωB97X-D3(BJ) relaxations and vibrations, and single points in four functionals, in PySCF (7 atoms): 8,030 s on 16 vCPUs (AMD EPYC).", "ωB97X-D3(BJ) relaxations and vibrations, and single points in four functionals, in PySCF, 2 runs (5 to 8 atoms): 30 to 60 s each on 4 vCPUs (AMD EPYC).", "ωB97X-D3(BJ) relaxations and vibrations, and single points in four functionals, in PySCF (10 atoms): 8,632 s on 8 vCPUs (AMD EPYC)."]}